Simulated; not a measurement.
{"material": "I-42d ZnSnSb₂(100) on R-3m CuAlO₂(01-12)", "family": "junctions of semiconductors and insulators", "design": {"substrate": "CuAlO2", "film": "ZnSnSb2", "fit": 1}, "method": "One abrupt interface between two stoichiometric slabs in vacuum, at 0 K, with the film strained to the substrate. Indices are on the axes of each space group's standard setting. Each crystal was relaxed beforehand in r²SCAN+rVV10 in VASP. The learned potential PET-MAD ranked its faces and endings, and with D3 chose the arrangement, and but for magnetic metals and some other magnets set the film's thinning and inner displacements and each slab's far face, which DFT holds as they are. r²SCAN+rVV10 in our DFT code (PAW, 480 eV, dipole correction) relaxed up to 6 Å on each side of the interface, and the same atoms of each slab alone, for up to three pairs of endings. The values are those of the pair with the highest work of separation less the cost of its two cuts, which is the potential's less what the bare slabs gain in DFT. Band edges are those of the unstrained bulk crystals in HSE06, plus any spin–orbit shift from r²SCAN in VASP, lined up by the atoms' potentials in each slab's middle, and followed to the interface along any field there.", "check_against_measurements": {"summary": "The valence offsets were compared with published measurements on 103 pairs, whatever face was measured, and the conduction offsets on 40, many of them derived from measured gaps. They were 0.91 and 0.93 eV off (root mean square). Half of the valence offsets were within 0.38 eV, but 19 missed by over 1 eV, and the worst by 3.9 eV. Sorted afterwards, those with a face that is said to be made neutral by a partly filled plane, or with a warning of a field, did no better than predicting no change, and those with a gap of over 6 eV were about 1.2 eV off. The work and the dipole are unchecked. About a fifth of the library was added after this comparison: most of its magnets, ordered alloys and semimetals, every crystal of over 24 atoms, and those with Pr, Nd or a noble gas.", "properties": {"valence offset": {"bar": "missed, with a mean error in a change of 0.92 eV, against a bar of 0.35 and 1.76 for predicting no change", "least_change_taken_as_resolved": "0.95 eV"}, "conduction offset": {"bar": "missed, with a mean error in a change of 0.70 eV, against a bar of 0.35 and 1.42 for predicting no change", "least_change_taken_as_resolved": "0.95 eV"}}}, "warnings": ["Nothing tests how far the two crystals would react in time, or whether this interface could be grown. Other faces, endings or oxygen contents can give very different values."], "caution": "Some of these results are doubtful; see the notes after them.", "substrate": {"formula": "CuAlO2", "space_group": "R-3m", "lattice_lengths_A": [2.834, 2.834, 16.945], "face": "(01-12)", "cells_in_the_ending": 1, "outer_planes_before_relaxing": "O, CuAl at 0.5 Å, O at 1.0 Å, O at 2.4 Å", "on_the_relaxed_bare_face": "each element's outermost atom lies at a depth of 0.0 Å for O, 0.5 Å for Cu and 0.6 Å for Al", "hse06_gap_eV": 3.5, "r2scan_rvv10_gap_without_spin_orbit_coupling_eV": 2.24, "spin_orbit_coupling_included": true, "bare_ionisation_energy_eV": 5.93, "bare_electron_affinity_eV": 2.43}, "film": {"formula": "ZnSnSb2", "space_group": "I-42d", "lattice_lengths_A": [6.287, 6.287, 12.616], "face": "(100)", "cells_in_the_ending": 1, "outer_planes_before_relaxing": "Sb₂, Zn₂Sn₂ at 1.7 Å (the cut goes through a plane of Sb₃, and leaves it partly filled, with Sb₂)", "on_the_relaxed_bare_face": "each element's outermost atom lies at a depth of 0.0 Å for Sb, 1.6 Å for Sn and 1.8 Å for Zn", "note": "The lattice lengths are the unstrained crystal's, and the bare levels the strained film's.", "hse06_gap_eV": 0.36, "r2scan_rvv10_gap_without_spin_orbit_coupling_eV": 0.23, "spin_orbit_coupling_included": true, "bare_ionisation_energy_eV": 4.51, "bare_electron_affinity_eV": 4.15}, "fit": "1 cell of ZnSnSb₂(100) on 5 of CuAlO₂(01-12), with [010] along [20-2-1], in 83.3 Å² and 216 atoms; the film is strained by +4.5% and +0.5% in the plane and −2.6% along its normal", "values": {"valence_offset_eV": 1.37, "conduction_offset_eV": -1.76, "work_of_separation_J_per_m2": 0.38, "shortest_distance_across_A": 2.8, "interface_dipole_eV": -0.04, "alignment": "straddling (type I), with the lower conduction edge in ZnSnSb₂ and the higher valence edge in ZnSnSb₂"}, "standard_errors": {}, "definitions": {"valence_offset_eV": "The film's valence edge less the substrate's.", "conduction_offset_eV": "The film's conduction edge less the substrate's.", "work_of_separation_J_per_m2": "The energy to part the interface into two relaxed slabs, with the film still strained.", "shortest_distance_across_A": "The shortest distance between an atom of the substrate and one of the film.", "interface_dipole_eV": "How far joining raises the film's levels against the substrate's, from where a common vacuum level puts them."}, "search": ["the learned potential PET-MAD, with D3's dispersion, relaxed 32 placings, and has a work of separation of 0.39 J/m² for this one", "CuAlO₂ ends, before relaxing and in one cell of its face, in O, CuAl at 0.5 Å, O at 1.0 Å, O at 2.4 Å", "ZnSnSb₂ ends, before relaxing and in one cell of its face, in Sb₂, Zn₂Sn₂ at 1.7 Å (the cut goes through a plane of Sb₃, and leaves it partly filled, with Sb₂)"], "other_endings": [], "bonding": "shortest distance across 2.80 Å (Sb–Cu, the film's atom first); contacts within 1.17 times their covalent radii and 0.7 Å of both atoms' shortest: Sb–Cu 3.6 per nm² at 2.80–3.16 Å, Sb–Al 1.2 per nm² at 3.02 Å", "structure": {"cell_A": [[2.834, 5.881, 0.0], [-11.337, 5.881, 0.0], [0.0, 0.0, 56.0]], "symbols": "O Cu Al O O Cu Al O O Cu Al O O Cu Al O O Cu Al O O Cu Al O O Cu Al O O Cu Al O O Cu Al O O Cu Al O O Cu Al O O Cu Al O O Cu Al O O Cu Al O O Cu Al O O Cu Al O O Cu Al O O Cu Al O O Cu Al O O Cu Al O O Cu Al O O Cu Al O O Cu Al O O Cu Al O O Cu Al O O Cu Al O O Cu Al O O Cu Al O O Cu Al O O Cu Al O O Cu Al O O Cu Al O O Cu Al O O Cu Al O O Cu Al O O Cu Al O O Cu Al O O Cu Al O O Cu Al O O Cu Al O Sb Sb Zn Zn Sn Sn Sb Sb Sb Sb Zn Zn Sn Sn Sb Sb Sb Sb Zn Zn Sn Sn Sb Sb Sb Sb Zn Zn Sn Sn Sb Sb Sb Sb Zn Zn Sn Sn Sb Sb Sb Sb Zn Zn Sn Sn Sb Sb Sb Sb Zn Zn Sn Sn Sb Sb", "substrate_atoms": 160, "positions_from_the_learned_potential_A": [[-7.09, 8.7, 7.6], [-7.09, 6.91, 8.09], [-8.5, 9.67, 8.17], [-7.09, 10.97, 8.51], [-8.5, 9.42, 10.0], [-8.5, 7.63, 10.47], [-7.09, 10.59, 10.44], [-8.5, 11.73, 10.95], [-7.09, 10.14, 12.3], [-7.09, 8.35, 12.81], [-8.5, 11.29, 12.81], [-7.09, 6.56, 13.32], [-8.5, 10.82, 14.65], [-8.5, 9.03, 15.16], [-7.09, 6.09, 15.16], [-8.5, 7.24, 15.68], [-9.92, 5.62, 17.0], [-7.09, 9.71, 17.52], [-8.5, 6.77, 17.52], [-7.09, 7.92, 18.04], [-8.5, 6.3, 19.36], [-8.5, 10.4, 19.88], [-7.09, 7.45, 19.88], [-8.5, 8.61, 20.39], [-7.08, 7.01, 21.73], [-9.91, 5.23, 22.21], [-8.5, 8.15, 22.24], [-7.07, 9.33, 22.69], [-8.45, 7.74, 24.11], [-8.5, 5.94, 24.68], [-7.08, 9.04, 24.52], [-8.49, 9.99, 25.11], [-4.25, 8.7, 7.6], [-4.25, 6.91, 8.09], [-5.67, 9.67, 8.17], [-7.09, 5.09, 8.51], [-5.67, 9.42, 10.0], [-5.67, 7.63, 10.47], [-7.09, 4.71, 10.44], [-8.5, 5.85, 10.95], [-7.09, 4.25, 12.3], [-4.25, 8.35, 12.81], [-8.5, 5.41, 12.81], [-4.25, 6.56, 13.32], [-8.5, 4.94, 14.65], [-5.67, 9.03, 15.16], [-4.25, 6.09, 15.16], [-5.67, 7.24, 15.68], [-7.09, 5.62, 17.0], [-7.09, 3.83, 17.52], [-5.67, 6.77, 17.52], [-4.25, 7.92, 18.04], [-5.67, 6.3, 19.36], [-8.5, 4.51, 19.88], [-4.25, 7.45, 19.88], [-5.67, 8.61, 20.39], [-4.25, 7.01, 21.74], [-7.08, 5.23, 22.22], [-5.66, 8.15, 22.24], [-4.25, 9.32, 22.71], [-5.66, 7.76, 24.18], [-5.66, 5.94, 24.62], [-4.25, 9.06, 24.54], [-5.67, 10.02, 25.13], [-4.25, 2.82, 7.6], [-1.42, 6.91, 8.09], [-5.67, 3.79, 8.17], [-4.25, 5.09, 8.51], [-5.67, 3.54, 10.0], [-2.83, 7.63, 10.47], [-4.25, 4.71, 10.44], [-5.67, 5.85, 10.95], [-4.25, 4.25, 12.3], [-4.25, 2.47, 12.81], [-5.67, 5.41, 12.81], [-1.42, 6.56, 13.32], [-5.67, 4.94, 14.65], [-5.67, 3.15, 15.16], [-1.42, 6.09, 15.16], [-2.83, 7.24, 15.68], [-4.25, 5.62, 17.0], [-4.25, 3.83, 17.52], [-2.83, 6.77, 17.52], [-1.42, 7.92, 18.04], [-2.83, 6.3, 19.36], [-5.67, 4.51, 19.88], [-1.42, 7.45, 19.88], [-2.84, 8.61, 20.39], [-1.42, 7.01, 21.74], [-4.25, 5.23, 22.21], [-2.84, 8.15, 22.24], [-4.26, 3.44, 22.69], [-2.83, 7.77, 24.19], [-2.83, 5.95, 24.62], [-4.25, 3.18, 24.52], [-5.67, 4.16, 25.12], [-9.92, 8.7, 7.6], [-9.92, 6.91, 8.09], [-0.0, 3.79, 8.17], [1.42, 5.09, 8.51], [-0.0, 3.54, 10.0], [0.0, 1.75, 10.47], [1.42, 4.71, 10.44], [-0.0, 5.85, 10.95], [1.42, 4.25, 12.3], [-9.92, 8.35, 12.81], [0.0, 5.41, 12.81], [-9.92, 6.56, 13.32], [0.0, 4.94, 14.65], [-0.0, 3.15, 15.16], [-9.92, 6.09, 15.16], [-0.0, 1.36, 15.68], [1.42, 5.62, 17.0], [1.42, 3.83, 17.52], [0.0, 0.89, 17.52], [-9.92, 7.92, 18.04], [-0.0, 0.42, 19.36], [-0.0, 4.51, 19.88], [-9.92, 7.45, 19.88], [-0.0, 2.73, 20.39], [-9.92, 7.0, 21.73], [1.42, 5.22, 22.23], [0.0, 2.27, 22.24], [1.42, 3.43, 22.72], [-0.04, 1.86, 24.1], [-0.03, 0.05, 24.68], [1.42, 3.09, 24.59], [-0.01, 4.12, 25.09], [-1.42, 2.82, 7.6], [-1.42, 1.03, 8.09], [-2.83, 3.79, 8.17], [-1.42, 5.09, 8.51], [-2.84, 3.54, 10.0], [-2.83, 1.75, 10.47], [-1.42, 4.71, 10.44], [-2.83, 5.85, 10.95], [-1.42, 4.25, 12.3], [-1.42, 2.47, 12.81], [-2.83, 5.41, 12.81], [1.42, 6.56, 13.32], [-2.83, 4.94, 14.65], [-2.83, 3.15, 15.16], [1.42, 6.09, 15.16], [0.0, 7.24, 15.68], [-1.42, 5.62, 17.0], [-1.42, 3.83, 17.52], [0.0, 6.77, 17.52], [-1.42, 2.04, 18.04], [-0.0, 6.3, 19.36], [-2.83, 4.51, 19.88], [-1.42, 1.57, 19.88], [-2.84, 2.72, 20.39], [-1.42, 1.11, 21.73], [-1.42, 5.23, 22.21], [-2.84, 2.26, 22.24], [-1.43, 3.44, 22.68], [-2.85, 1.89, 24.16], [0.02, 5.95, 24.71], [-1.43, 3.17, 24.5], [-2.84, 4.16, 25.09], [-0.8, 1.98, 48.37], [-8.27, 11.0, 48.4], [-3.01, 6.9, 46.31], [-9.21, 5.02, 46.57], [1.16, 3.64, 46.79], [-3.2, 1.78, 46.66], [-4.86, 8.84, 45.58], [-3.31, 4.39, 45.36], [-9.15, 7.3, 45.28], [0.73, 5.74, 44.89], [0.12, 0.72, 43.75], [-1.42, 5.06, 43.64], [-5.58, 3.71, 43.79], [-6.94, 8.06, 43.73], [-0.65, 2.91, 42.39], [-7.67, 10.4, 42.23], [-2.13, 7.18, 42.22], [-6.32, 5.84, 42.05], [-4.19, 6.59, 40.67], [-8.45, 5.11, 40.67], [1.48, 3.64, 40.66], [-2.77, 2.17, 40.66], [-4.9, 8.79, 39.33], [-3.42, 4.52, 39.16], [-9.22, 7.18, 39.16], [0.77, 5.84, 38.98], [0.06, 0.71, 37.6], [-1.36, 5.11, 37.6], [-5.61, 3.64, 37.6], [-7.02, 8.05, 37.6], [-0.65, 2.91, 36.27], [-7.67, 10.4, 36.1], [-2.13, 7.18, 36.1], [-6.32, 5.84, 35.92], [-4.19, 6.59, 34.54], [-8.45, 5.11, 34.54], [1.48, 3.64, 34.54], [-2.77, 2.17, 34.54], [-4.9, 8.79, 33.21], [-3.42, 4.52, 33.04], [-9.22, 7.18, 33.04], [0.77, 5.84, 32.86], [0.07, 0.68, 31.49], [-1.37, 5.21, 31.55], [-5.64, 3.57, 31.42], [-6.97, 7.95, 31.47], [-0.65, 3.02, 30.38], [-7.69, 10.28, 30.05], [-1.99, 7.17, 29.86], [-6.26, 5.77, 29.65], [-3.71, 5.42, 28.77], [-8.72, 5.63, 28.67], [1.34, 3.85, 28.54], [-2.78, 2.82, 28.53], [-9.98, 7.26, 27.05], [1.4, 6.46, 27.09]], "relaxed_positions_A": [[-7.09, 8.7, 7.6], [-7.09, 6.91, 8.09], [-8.5, 9.67, 8.17], [-7.09, 10.97, 8.51], [-8.5, 9.42, 10.0], [-8.5, 7.63, 10.47], [-7.09, 10.59, 10.44], [-8.5, 11.73, 10.95], [-7.09, 10.14, 12.3], [-7.09, 8.35, 12.81], [-8.5, 11.29, 12.81], [-7.09, 6.56, 13.32], [-8.5, 10.82, 14.65], [-8.5, 9.03, 15.16], [-7.09, 6.09, 15.16], [-8.5, 7.24, 15.68], [-9.92, 5.62, 17.0], [-7.09, 9.71, 17.52], [-8.5, 6.77, 17.52], [-7.09, 7.92, 18.04], [-8.5, 6.3, 19.36], [-8.5, 10.4, 19.88], [-7.09, 7.45, 19.88], [-8.5, 8.61, 20.39], [-7.08, 7.0, 21.73], [-9.92, 5.23, 22.22], [-8.5, 8.15, 22.25], [-7.07, 9.32, 22.7], [-8.47, 7.72, 24.11], [-8.5, 5.92, 24.65], [-7.08, 9.03, 24.52], [-8.5, 9.97, 25.11], [-4.25, 8.7, 7.6], [-4.25, 6.91, 8.09], [-5.67, 9.67, 8.17], [-7.09, 5.09, 8.51], [-5.67, 9.42, 10.0], [-5.67, 7.63, 10.47], [-7.09, 4.71, 10.44], [-8.5, 5.85, 10.95], [-7.09, 4.25, 12.3], [-4.25, 8.35, 12.81], [-8.5, 5.41, 12.81], [-4.25, 6.56, 13.32], [-8.5, 4.94, 14.65], [-5.67, 9.03, 15.16], [-4.25, 6.09, 15.16], [-5.67, 7.24, 15.68], [-7.09, 5.62, 17.0], [-7.09, 3.83, 17.52], [-5.67, 6.77, 17.52], [-4.25, 7.92, 18.04], [-5.67, 6.3, 19.36], [-8.5, 4.51, 19.88], [-4.25, 7.45, 19.88], [-5.67, 8.61, 20.39], [-4.25, 7.0, 21.74], [-7.09, 5.22, 22.22], [-5.67, 8.14, 22.25], [-4.25, 9.31, 22.71], [-5.66, 7.75, 24.17], [-5.67, 5.92, 24.61], [-4.25, 9.05, 24.53], [-5.67, 10.0, 25.13], [-4.25, 2.82, 7.6], [-1.42, 6.91, 8.09], [-5.67, 3.79, 8.17], [-4.25, 5.09, 8.51], [-5.67, 3.54, 10.0], [-2.83, 7.63, 10.47], [-4.25, 4.71, 10.44], [-5.67, 5.85, 10.95], [-4.25, 4.25, 12.3], [-4.25, 2.47, 12.81], [-5.67, 5.41, 12.81], [-1.42, 6.56, 13.32], [-5.67, 4.94, 14.65], [-5.67, 3.15, 15.16], [-1.42, 6.09, 15.16], [-2.83, 7.24, 15.68], [-4.25, 5.62, 17.0], [-4.25, 3.83, 17.52], [-2.83, 6.77, 17.52], [-1.42, 7.92, 18.04], [-2.83, 6.3, 19.36], [-5.67, 4.51, 19.88], [-1.42, 7.45, 19.88], [-2.84, 8.61, 20.39], [-1.42, 7.0, 21.74], [-4.26, 5.22, 22.21], [-2.84, 8.14, 22.25], [-4.26, 3.44, 22.69], [-2.84, 7.75, 24.18], [-2.83, 5.93, 24.61], [-4.25, 3.17, 24.52], [-5.67, 4.14, 25.11], [-9.92, 8.7, 7.6], [-9.92, 6.91, 8.09], [-0.0, 3.79, 8.17], [1.42, 5.09, 8.51], [-0.0, 3.54, 10.0], [0.0, 1.75, 10.47], [1.42, 4.71, 10.44], [-0.0, 5.85, 10.95], [1.42, 4.25, 12.3], [-9.92, 8.35, 12.81], [0.0, 5.41, 12.81], [-9.92, 6.56, 13.32], [0.0, 4.94, 14.65], [0.0, 3.15, 15.16], [-9.92, 6.09, 15.16], [0.0, 1.36, 15.68], [1.42, 5.62, 17.0], [1.42, 3.83, 17.52], [0.0, 0.89, 17.52], [-9.92, 7.92, 18.04], [0.0, 0.42, 19.36], [0.0, 4.51, 19.88], [-9.92, 7.45, 19.88], [-0.0, 2.73, 20.39], [-9.92, 7.0, 21.73], [1.42, 5.21, 22.24], [0.0, 2.26, 22.24], [1.42, 3.43, 22.72], [-0.03, 1.84, 24.09], [-0.03, 0.01, 24.61], [1.41, 3.07, 24.58], [-0.01, 4.09, 25.1], [-1.42, 2.82, 7.6], [-1.42, 1.03, 8.09], [-2.83, 3.79, 8.17], [-1.42, 5.09, 8.51], [-2.84, 3.54, 10.0], [-2.83, 1.75, 10.47], [-1.42, 4.71, 10.44], [-2.83, 5.85, 10.95], [-1.42, 4.25, 12.3], [-1.42, 2.47, 12.81], [-2.83, 5.41, 12.81], [1.42, 6.56, 13.32], [-2.83, 4.94, 14.65], [-2.83, 3.15, 15.16], [1.42, 6.09, 15.16], [0.0, 7.24, 15.68], [-1.42, 5.62, 17.0], [-1.42, 3.83, 17.52], [0.0, 6.77, 17.52], [-1.42, 2.04, 18.04], [0.0, 6.3, 19.36], [-2.83, 4.51, 19.88], [-1.42, 1.57, 19.88], [-2.84, 2.73, 20.39], [-1.42, 1.11, 21.73], [-1.42, 5.22, 22.21], [-2.84, 2.26, 22.24], [-1.43, 3.44, 22.68], [-2.86, 1.88, 24.14], [0.01, 5.92, 24.67], [-1.43, 3.15, 24.5], [-2.84, 4.14, 25.09], [-0.8, 1.99, 48.39], [-8.27, 11.01, 48.42], [-3.01, 6.91, 46.33], [-9.21, 5.03, 46.59], [1.17, 3.64, 46.81], [-3.19, 1.79, 46.67], [-4.86, 8.85, 45.6], [-3.3, 4.4, 45.38], [-9.14, 7.31, 45.3], [0.73, 5.74, 44.9], [0.13, 0.73, 43.76], [-1.42, 5.07, 43.66], [-5.58, 3.71, 43.8], [-6.93, 8.07, 43.75], [-0.65, 2.91, 42.41], [-7.66, 10.4, 42.24], [-2.13, 7.18, 42.24], [-6.31, 5.85, 42.07], [-4.19, 6.6, 40.68], [-8.44, 5.11, 40.68], [1.48, 3.64, 40.68], [-2.77, 2.18, 40.68], [-4.9, 8.8, 39.35], [-3.41, 4.52, 39.18], [-9.21, 7.18, 39.18], [0.77, 5.85, 39.0], [0.07, 0.72, 37.62], [-1.35, 5.11, 37.62], [-5.6, 3.64, 37.62], [-7.02, 8.06, 37.62], [-0.65, 2.91, 36.29], [-7.66, 10.4, 36.12], [-2.13, 7.18, 36.12], [-6.31, 5.85, 35.94], [-4.19, 6.6, 34.56], [-8.44, 5.11, 34.56], [1.48, 3.64, 34.56], [-2.77, 2.18, 34.56], [-4.9, 8.8, 33.23], [-3.41, 4.52, 33.06], [-9.21, 7.18, 33.05], [0.77, 5.85, 32.88], [0.08, 0.7, 31.49], [-1.37, 5.24, 31.57], [-5.64, 3.57, 31.44], [-6.95, 7.94, 31.48], [-0.66, 3.02, 30.4], [-7.67, 10.29, 30.06], [-1.98, 7.19, 29.87], [-6.24, 5.77, 29.65], [-3.68, 5.42, 28.79], [-8.7, 5.64, 28.69], [1.33, 3.88, 28.57], [-2.77, 2.82, 28.51], [-9.95, 7.29, 27.1], [1.41, 6.46, 27.04]], "largest_force_eV_per_A": 0.034}, "notes_on_the_results": {"known_limit": "Our DFT code often warns that a k-mesh, which is shifted off Γ, lacks the crystal's symmetry. For 107 bulk crystals with that warning, the HSE06 gaps were within 0.1 eV of VASP's. Its effect on the slabs is untested. ", "warnings": ["ZnSnSb₂'s bare levels, and so the dipole, are those of its partly filled plane, and may be far from a real surface's. So may the line-up, where the crystals hardly bond.", "r²SCAN all but closes ZnSnSb₂'s gap, so its edges are less sure.", "The joined cell has rearranged, moving an atom of Zn in ZnSnSb₂ by 1.3 Å, and another search could end elsewhere.", "Alone, the slab of ZnSnSb₂ has rearranged, moving an atom of Zn by 1.4 Å, much as in the joined cell. Its bare levels are that slab's, and the work is measured against it."]}, "run_times": ["structure search with the learned potential PET-MAD and D3 (216 atoms): 460 s on 16 vCPUs (AMD EPYC).", "r²SCAN+rVV10 potentials and edges of a bulk crystal in our DFT code, 2 runs (4 to 8 atoms): 5 to 10 s each on 16 vCPUs (AMD EPYC).", "HSE06 band edges of a bulk crystal in our DFT code, 2 runs (4 to 8 atoms): 6 to 34 s each on 16 vCPUs (AMD EPYC, Intel Xeon).", "r²SCAN+rVV10 relaxation of a slab in our DFT code, 3 runs (56 to 216 atoms): 200 to 1,029 s each on 16 vCPUs (Intel Xeon).", "r²SCAN+rVV10 single point of a slab in our DFT code, 3 runs (56 to 216 atoms): 81 to 377 s each on 16 vCPUs (Intel Xeon)."]}